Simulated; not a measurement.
{"formula": "Ba2LuO3Br", "space_group": "P4/nmm", "property": "effective masses", "method": {"name": "r²SCAN without spin–orbit coupling or phonons, as the bare bands' conductivity masses, averaged over each edge's carriers at 300 K", "program": "The DFT code and BoltzTraP2 26.3.1", "known_error": "In our tests against HSE06 with spin–orbit coupling, r²SCAN's mean masses were 8% off for the electrons of 12 semiconductors and 13% off for the holes of nine, which were mostly too light."}, "notes": ["A carrier's mass is the harmonic mean over directions.", "The distance to the next band is the least at one k-point, among the states within 0.1 eV of the edge.", "r²SCAN puts lutetium's filled 4f level too high, so it may form the valence top here or mix into it, where a real crystal's doesn't.", "Values are capped at 50 mₑ. A heavier mass is only rough, and the interpolation's noise can make it far too light.", "The remaining notes are on the crystal's structure and ground state.", "The gap in r²SCAN is typically 20 to 30% too narrow, by our tests."], "structure": {"origin_choice": 2, "cell": {"a": 4.352, "c": 15.318}, "sites": [["Ba", "2c", 0.25, 0.25, 0.0922], ["Ba", "2c", 0.25, 0.25, 0.3394], ["Lu", "2c", 0.25, 0.25, 0.7909], ["O", "2c", 0.25, 0.25, 0.9267], ["O", "4f", 0.75, 0.25, 0.2301], ["Br", "2c", 0.25, 0.25, 0.578]], "relaxed_in": "r²SCAN", "starting_structure": "a guess, made by putting other elements into another crystal's structure, and relaxing or resizing it with learned potentials"}, "values": {"electron_mass_mₑ": 0.75, "electron_masses_by_direction_mₑ": {"in the ab plane": 0.53, "along c": 4.0}, "electron_density_of_states_mass_mₑ": 0.83, "effective_density_of_conduction_states_at_300_K_per_cm3": 1.9e+19, "conduction_bottom_at": "Γ", "distance_to_the_next_conduction_band_eV": 0.6, "hole_mass_mₑ": 1.9, "hole_masses_by_direction_mₑ": {"in the ab plane": 1.3, "along c": "over 50"}, "hole_density_of_states_mass_mₑ": 4.8, "effective_density_of_valence_states_at_300_K_per_cm3": 2.7e+20, "valence_top_at": "Γ", "distance_to_the_next_valence_band_eV": 0.0}, "ground_state": {"method": "r²SCAN", "program": "dft", "energy_above_hull_meV_per_atom": 0, "magnetic_order": "none"}, "notes_on_the_results": {"notes": ["Holes, whose edge lies at Γ: 1.27 mₑ in the ab plane and 1700 along c, with a harmonic mean of 1.90. Their density-of-states mass, with all bands and valleys, is 4.83 mₑ. Two bands meet at the edge, to within 5 meV."]}, "run_times": {"this_property": ["r²SCAN single point with band energies, 3 runs (14 atoms, 32 k-points): from 13 s (bands at 1 k-point) to 35 s (bands at 47 k-points) on 4 vCPUs (Intel Xeon), summing to 69 s.", "r²SCAN single point with band energies, 3 runs (14 atoms, 32 k-points): from 6 s (bands at 78 k-points) to 37 s (bands at 320 k-points) on 16 vCPUs, summing to 57 s.", "BoltzTraP2, band interpolation and Boltzmann transport (14 atoms, 5 bands, 135 irreducible k-points): 2 s on 4 vCPUs (AMD EPYC).", "Together these used 20 vCPU-minutes."]}}